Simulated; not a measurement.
{"material": "P2₁/c La₂Si₂O₇(001) on P4₂/mnm TiO₂(101)", "family": "junctions of semiconductors and insulators", "design": {"substrate": "TiO2", "film": "La2Si2O7", "fit": 1}, "method": "One abrupt interface between two stoichiometric slabs in vacuum, at 0 K, with the film strained to the substrate. Indices are on the axes of each space group's standard setting. Each crystal was relaxed beforehand in r²SCAN+rVV10 in VASP. The learned potential PET-MAD ranked its faces and endings, and with D3 chose the arrangement, and but for magnetic metals and some other magnets set the film's thinning and inner displacements and each slab's far face, which DFT holds as they are. r²SCAN+rVV10 in our DFT code (PAW, 480 eV, dipole correction) relaxed up to 6 Å on each side of the interface, and the same atoms of each slab alone, for up to three pairs of endings. The values are those of the pair with the highest work of separation less the cost of its two cuts, which is the potential's less what the bare slabs gain in DFT. Band edges are those of the unstrained bulk crystals in HSE06, plus any spin–orbit shift from r²SCAN in VASP, lined up by the atoms' potentials in each slab's middle, and followed to the interface along any field there.", "check_against_measurements": {"summary": "The valence offsets were compared with published measurements on 103 pairs, whatever face was measured, and the conduction offsets on 40, many of them derived from measured gaps. They were 0.91 and 0.93 eV off (root mean square). Half of the valence offsets were within 0.38 eV, but 19 missed by over 1 eV, and the worst by 3.9 eV. Sorted afterwards, those with a face that is said to be made neutral by a partly filled plane, or with a warning of a field, did no better than predicting no change, and those with a gap of over 6 eV were about 1.2 eV off. The work and the dipole are unchecked. About a fifth of the library was added after this comparison: most of its magnets, ordered alloys and semimetals, every crystal of over 24 atoms, and those with Pr, Nd or a noble gas.", "properties": {"valence offset": {"bar": "missed, with a mean error in a change of 0.92 eV, against a bar of 0.35 and 1.76 for predicting no change", "least_change_taken_as_resolved": "0.95 eV"}, "conduction offset": {"bar": "missed, with a mean error in a change of 0.70 eV, against a bar of 0.35 and 1.42 for predicting no change", "least_change_taken_as_resolved": "0.95 eV"}}}, "warnings": ["Only those faces of La₂Si₂O₇ that have small cells were tried, so it may have one of lower energy.", "Nothing tests how far the two crystals would react in time, or whether this interface could be grown. Other faces, endings or oxygen contents can give very different values."], "substrate": {"formula": "TiO2", "space_group": "P4_2/mnm", "lattice_lengths_A": [4.587, 4.587, 2.957], "face": "(101)", "cells_in_the_ending": 1, "outer_planes_before_relaxing": "O₂, Ti₂ at 0.8 Å, O₂ at 1.5 Å, O₂ at 2.5 Å", "on_the_relaxed_bare_face": "each element's outermost atom lies at a depth of 0.0 Å for O and 0.8 Å for Ti", "hse06_gap_eV": 3.37, "r2scan_rvv10_gap_without_spin_orbit_coupling_eV": 2.21, "spin_orbit_coupling_included": false, "bare_ionisation_energy_eV": 7.54, "bare_electron_affinity_eV": 4.16}, "film": {"formula": "La2Si2O7", "space_group": "P2_1/c", "lattice_lengths_A": [5.424, 8.746, 14.177], "face": "(001)", "cells_in_the_ending": 1, "outer_planes_before_relaxing": "LaO₂, SiO at 0.9 Å, LaO₂ at 2.1 Å, O₂ at 2.4 Å", "on_the_relaxed_bare_face": "each element's outermost atom lies at a depth of 0.0 Å for O, 1.0 Å for La and 1.2 Å for Si", "note": "The lattice lengths are the unstrained crystal's, and the bare levels the strained film's.", "hse06_gap_eV": 6.95, "r2scan_rvv10_gap_without_spin_orbit_coupling_eV": 5.57, "spin_orbit_coupling_included": true, "bare_ionisation_energy_eV": 7.33, "bare_electron_affinity_eV": 0.38}, "fit": "1 cell of La₂Si₂O₇(001) on 2 of TiO₂(101), with [100] along [10-1], in 50.1 Å² and 162 atoms; the film is strained by +4.9% and +0.6% in the plane and −2.3% along its normal", "values": {"valence_offset_eV": -0.83, "conduction_offset_eV": 2.75, "work_of_separation_J_per_m2": 1.65, "shortest_distance_across_A": 1.95, "interface_dipole_eV": -1.03, "alignment": "straddling (type I), with the lower conduction edge in TiO₂ and the higher valence edge in TiO₂"}, "standard_errors": {}, "definitions": {"valence_offset_eV": "The film's valence edge less the substrate's.", "conduction_offset_eV": "The film's conduction edge less the substrate's.", "work_of_separation_J_per_m2": "The energy to part the interface into two relaxed slabs, with the film still strained.", "shortest_distance_across_A": "The shortest distance between an atom of the substrate and one of the film.", "interface_dipole_eV": "How far joining raises the film's levels against the substrate's, from where a common vacuum level puts them."}, "search": ["the learned potential PET-MAD, with D3's dispersion, relaxed 32 placings of 2 pairs of endings, and has a work of separation of 1.74 J/m² for this one", "TiO₂ ends, before relaxing and in one cell of its face, in O₂, Ti₂ at 0.8 Å, O₂ at 1.5 Å, O₂ at 2.5 Å", "La₂Si₂O₇ ends, before relaxing and in one cell of its face, in LaO₂, SiO at 0.9 Å, LaO₂ at 2.1 Å, O₂ at 2.4 Å"], "other_endings": ["in the same DFT with La₂Si₂O₇ ending in LaO, O at 0.4 Å, SiO at 1.2 Å, LaO₂ at 2.4 Å, which ranks 0.27 J/m² behind: valence offset −0.95 eV, conduction offset +2.62 eV, dipole −2.22 eV and work of separation 1.46 J/m², with a bare ionisation energy of 6.26 eV for La₂Si₂O₇ and O–Ti nearest across (its joined cell's furthest atom, of O, moved 0.95 Å)"], "bonding": "shortest distance across 1.95 Å (O–Ti, the film's atom first); contacts within 1.17 times their covalent radii and 0.7 Å of both atoms' shortest: O–Ti 4.0 per nm² at 1.95 Å, La–O 6.0 per nm² at 2.28–3.02 Å", "structure": {"cell_A": [[0.0, 5.458, 0.0], [-9.175, 0.0, 0.0], [0.0, 0.0, 53.76]], "symbols": "O O Ti Ti O O O O Ti Ti O O O O Ti Ti O O O O Ti Ti O O O O Ti Ti O O O O Ti Ti O O O O Ti Ti O O O O Ti Ti O O O O Ti Ti O O O O Ti Ti O O O O Ti Ti O O O O Ti Ti O O O O Ti Ti O O O O Ti Ti O O O O Ti Ti O O O O Ti Ti O O O O La Si O O La O O O Si Si O O O La O O Si La O O O O La Si O O La O O O Si Si O O O La O O Si La O O O O La Si O O La O O O Si Si O O O La O O Si La O O", "substrate_atoms": 96, "positions_from_the_learned_potential_A": [[-3.26, 4.52, 7.27], [-3.63, 1.8, 7.26], [-4.36, 0.34, 8.07], [-2.52, 3.07, 8.07], [-1.39, 1.43, 8.71], [-0.9, 4.16, 8.71], [-3.22, 2.94, 9.74], [-3.66, 0.21, 9.74], [-4.69, 4.09, 10.42], [-2.19, 1.36, 10.42], [-1.38, 5.3, 11.21], [-0.91, 2.57, 11.21], [-3.18, 1.35, 12.18], [-3.7, 4.08, 12.18], [-4.59, 2.55, 12.95], [-2.29, 5.28, 12.95], [-1.4, 3.73, 13.7], [-0.9, 1.0, 13.7], [-3.19, 5.24, 14.68], [-3.69, 2.51, 14.68], [-4.59, 0.95, 15.43], [-2.29, 3.68, 15.43], [-1.4, 2.12, 16.19], [-0.9, 4.85, 16.19], [-3.19, 3.63, 17.16], [-3.69, 0.91, 17.16], [-4.59, 4.81, 17.92], [-2.29, 2.08, 17.92], [-1.4, 0.52, 18.68], [-0.9, 3.25, 18.68], [-3.19, 2.03, 19.65], [-3.69, 4.76, 19.65], [-4.59, 3.2, 20.4], [-2.29, 0.48, 20.4], [-1.41, 4.41, 21.13], [-0.91, 1.68, 21.19], [-3.23, 0.42, 22.17], [-3.69, 3.15, 22.16], [-4.52, 1.56, 22.92], [-2.48, 4.32, 23.04], [-1.4, 2.79, 23.68], [-0.94, 0.06, 23.55], [-3.2, 4.34, 24.7], [-3.67, 1.61, 24.68], [-4.91, 5.43, 25.66], [-2.19, 2.48, 25.41], [-1.22, 1.08, 26.18], [-0.76, 3.91, 26.1], [-7.84, 4.52, 7.27], [-8.21, 1.8, 7.26], [-8.95, 0.34, 8.07], [-7.11, 3.07, 8.07], [-5.98, 1.43, 8.71], [-5.49, 4.16, 8.71], [-7.81, 2.94, 9.74], [-8.25, 0.21, 9.74], [-0.11, 4.09, 10.42], [-6.77, 1.36, 10.42], [-5.97, 5.3, 11.21], [-5.5, 2.57, 11.21], [-7.77, 1.35, 12.18], [-8.28, 4.08, 12.18], [0.0, 2.55, 12.95], [-6.88, 5.28, 12.95], [-5.98, 3.73, 13.7], [-5.49, 1.0, 13.7], [-7.78, 5.24, 14.68], [-8.28, 2.51, 14.68], [0.0, 0.95, 15.43], [-6.88, 3.68, 15.43], [-5.98, 2.12, 16.19], [-5.49, 4.85, 16.19], [-7.78, 3.63, 17.16], [-8.28, 0.91, 17.16], [0.0, 4.81, 17.92], [-6.88, 2.08, 17.92], [-5.98, 0.52, 18.68], [-5.49, 3.25, 18.68], [-7.78, 2.03, 19.65], [-8.28, 4.76, 19.65], [0.0, 3.2, 20.4], [-6.88, 0.48, 20.4], [-5.96, 4.41, 21.2], [-5.47, 1.66, 21.19], [-7.78, 0.46, 22.14], [-8.26, 3.19, 22.14], [-9.16, 1.75, 22.86], [-6.86, 4.48, 22.89], [-5.94, 2.81, 23.59], [-5.55, 0.12, 23.77], [-7.79, 4.26, 24.59], [-8.29, 1.54, 24.6], [-0.1, 5.34, 25.1], [-6.77, 2.64, 25.15], [-6.22, 1.27, 26.29], [-5.73, 3.96, 26.12], [-4.09, 0.99, 45.44], [-4.5, 4.01, 46.5], [-5.67, 2.4, 45.51], [-3.79, 4.87, 45.32], [-2.27, 4.53, 44.98], [-0.87, 1.72, 44.15], [-0.32, 4.85, 44.07], [-6.83, 0.72, 44.04], [-4.74, 4.31, 44.01], [-7.18, 3.58, 43.8], [-6.18, 4.82, 43.4], [-1.24, 1.97, 42.62], [-0.57, 3.38, 42.12], [-2.82, 1.88, 42.18], [-0.39, 0.74, 41.88], [-7.27, 1.97, 41.82], [-6.15, 5.08, 41.81], [-5.15, 2.44, 40.86], [-3.58, 2.11, 40.74], [-0.78, 4.69, 40.02], [-2.88, 3.33, 39.93], [-3.38, 0.76, 39.82], [-7.97, 3.2, 39.75], [-7.49, 0.64, 39.67], [-5.36, 4.74, 39.57], [-8.17, 1.86, 38.84], [-0.56, 1.45, 38.71], [-1.57, 4.29, 37.8], [-2.63, 2.0, 37.76], [-4.96, 3.27, 37.63], [-7.41, 2.06, 37.41], [-5.1, 0.67, 37.37], [-5.85, 2.05, 36.95], [-1.45, 4.58, 36.21], [-2.21, 0.5, 35.8], [-9.06, 4.58, 35.76], [-2.34, 3.36, 35.54], [-4.67, 4.63, 35.41], [-5.73, 2.35, 35.37], [-6.74, 5.19, 34.47], [-8.3, 4.79, 34.33], [-1.95, 1.9, 33.6], [-8.99, 0.54, 33.49], [-8.5, 3.44, 33.42], [-3.93, 0.42, 33.35], [-4.42, 3.31, 33.24], [-6.51, 1.94, 33.15], [-3.74, 4.54, 32.4], [-2.17, 4.18, 32.26], [-1.17, 1.56, 31.43], [-9.15, 4.68, 31.38], [-6.9, 0.45, 31.32], [-4.52, 4.72, 30.97], [-6.88, 3.31, 30.96], [-6.1, 4.69, 30.52], [-1.12, 1.81, 29.85], [-0.58, 3.27, 29.43], [-2.55, 1.44, 29.16], [-0.12, 0.65, 29.26], [-7.06, 1.77, 28.85], [-6.4, 5.02, 28.98], [-4.96, 2.37, 28.94], [-3.75, 1.83, 28.09], [-1.81, 4.79, 27.9], [-3.08, 2.93, 27.1], [-3.89, 0.42, 27.27]], "relaxed_positions_A": [[-3.26, 4.52, 7.27], [-3.63, 1.8, 7.26], [-4.36, 0.34, 8.07], [-2.52, 3.07, 8.07], [-1.39, 1.43, 8.71], [-0.9, 4.16, 8.71], [-3.22, 2.94, 9.74], [-3.66, 0.21, 9.74], [-4.69, 4.09, 10.42], [-2.19, 1.36, 10.42], [-1.38, 5.3, 11.21], [-0.91, 2.57, 11.21], [-3.18, 1.35, 12.18], [-3.7, 4.08, 12.18], [-4.59, 2.55, 12.95], [-2.29, 5.28, 12.95], [-1.4, 3.73, 13.7], [-0.9, 1.0, 13.7], [-3.19, 5.24, 14.68], [-3.69, 2.51, 14.68], [-4.59, 0.95, 15.43], [-2.29, 3.68, 15.43], [-1.4, 2.12, 16.19], [-0.9, 4.85, 16.19], [-3.19, 3.63, 17.16], [-3.69, 0.91, 17.16], [-4.59, 4.81, 17.92], [-2.29, 2.08, 17.92], [-1.4, 0.52, 18.68], [-0.9, 3.25, 18.68], [-3.19, 2.03, 19.65], [-3.69, 4.76, 19.65], [-4.59, 3.2, 20.4], [-2.29, 0.48, 20.4], [-1.4, 4.4, 21.12], [-0.9, 1.68, 21.19], [-3.22, 0.42, 22.15], [-3.69, 3.15, 22.15], [-4.5, 1.55, 22.93], [-2.46, 4.31, 23.03], [-1.39, 2.79, 23.67], [-0.93, 0.06, 23.54], [-3.2, 4.35, 24.69], [-3.66, 1.61, 24.66], [-4.86, 5.42, 25.65], [-2.18, 2.49, 25.43], [-1.22, 1.08, 26.17], [-0.78, 3.9, 26.08], [-7.84, 4.52, 7.27], [-8.21, 1.8, 7.26], [-8.95, 0.34, 8.07], [-7.11, 3.07, 8.07], [-5.98, 1.43, 8.71], [-5.49, 4.16, 8.71], [-7.81, 2.94, 9.74], [-8.25, 0.21, 9.74], [-0.11, 4.09, 10.42], [-6.77, 1.36, 10.42], [-5.97, 5.3, 11.21], [-5.5, 2.57, 11.21], [-7.77, 1.35, 12.18], [-8.28, 4.08, 12.18], [0.0, 2.55, 12.95], [-6.88, 5.28, 12.95], [-5.98, 3.73, 13.7], [-5.49, 1.0, 13.7], [-7.78, 5.24, 14.68], [-8.28, 2.51, 14.68], [0.0, 0.95, 15.43], [-6.88, 3.68, 15.43], [-5.98, 2.12, 16.19], [-5.49, 4.85, 16.19], [-7.78, 3.63, 17.16], [-8.28, 0.91, 17.16], [0.0, 4.81, 17.92], [-6.88, 2.08, 17.92], [-5.98, 0.52, 18.68], [-5.49, 3.25, 18.68], [-7.78, 2.03, 19.65], [-8.28, 4.76, 19.65], [0.0, 3.2, 20.4], [-6.88, 0.48, 20.4], [-5.97, 4.4, 21.19], [-5.47, 1.66, 21.17], [-7.77, 0.46, 22.13], [-8.26, 3.19, 22.13], [-9.16, 1.75, 22.87], [-6.85, 4.47, 22.89], [-5.95, 2.79, 23.58], [-5.53, 0.1, 23.74], [-7.78, 4.26, 24.58], [-8.29, 1.55, 24.6], [-0.09, 5.34, 25.09], [-6.74, 2.64, 25.17], [-6.17, 1.25, 26.22], [-5.71, 3.95, 26.1], [-4.13, 0.99, 45.54], [-4.54, 4.01, 46.6], [-5.71, 2.41, 45.61], [-3.83, 4.88, 45.43], [-2.3, 4.54, 45.08], [-0.91, 1.73, 44.25], [-0.36, 4.85, 44.17], [-6.87, 0.72, 44.14], [-4.78, 4.32, 44.11], [-7.22, 3.59, 43.9], [-6.22, 4.83, 43.5], [-1.28, 1.98, 42.72], [-0.61, 3.39, 42.22], [-2.86, 1.89, 42.28], [-0.43, 0.75, 41.98], [-7.31, 1.97, 41.92], [-6.19, 5.08, 41.91], [-5.19, 2.45, 40.96], [-3.62, 2.11, 40.84], [-0.82, 4.7, 40.12], [-2.92, 3.34, 40.03], [-3.42, 0.77, 39.92], [-8.01, 3.21, 39.85], [-7.53, 0.64, 39.77], [-5.4, 4.74, 39.67], [-8.21, 1.86, 38.94], [-0.6, 1.46, 38.81], [-1.61, 4.3, 37.9], [-2.67, 2.0, 37.86], [-5.0, 3.28, 37.73], [-7.45, 2.06, 37.51], [-5.14, 0.68, 37.47], [-5.89, 2.06, 37.06], [-1.49, 4.59, 36.32], [-2.25, 0.51, 35.9], [-9.1, 4.59, 35.86], [-2.38, 3.37, 35.64], [-4.71, 4.64, 35.52], [-5.77, 2.35, 35.47], [-6.78, 5.2, 34.57], [-8.34, 4.79, 34.43], [-1.99, 1.9, 33.7], [-9.03, 0.55, 33.59], [-8.54, 3.44, 33.52], [-3.97, 0.43, 33.45], [-4.46, 3.31, 33.34], [-6.55, 1.95, 33.25], [-3.79, 4.54, 32.5], [-2.21, 4.19, 32.34], [-1.2, 1.54, 31.48], [-9.2, 4.68, 31.49], [-6.94, 0.47, 31.37], [-4.56, 4.72, 31.06], [-6.91, 3.32, 31.04], [-6.13, 4.7, 30.6], [-1.16, 1.8, 29.91], [-0.63, 3.26, 29.49], [-2.58, 1.42, 29.19], [-0.17, 0.64, 29.31], [-7.08, 1.77, 29.05], [-6.41, 5.03, 29.05], [-4.98, 2.38, 28.9], [-3.76, 1.83, 28.09], [-1.78, 4.79, 27.93], [-3.07, 2.93, 27.11], [-3.87, 0.42, 27.26]], "largest_force_eV_per_A": 0.077}, "run_times": ["structure search with the learned potential PET-MAD and D3 (162 atoms): 487 s on 16 vCPUs (Intel Xeon).", "r²SCAN+rVV10 potentials and edges of a bulk crystal in our DFT code, 2 runs (6 to 44 atoms): 4 to 11 s each on 16 vCPUs (AMD EPYC).", "HSE06 band edges of a bulk crystal in our DFT code (6 atoms): 6 s on 16 vCPUs (AMD EPYC).", "HSE06 band edges of a bulk crystal in our DFT code (44 atoms): 19 s on 60 vCPUs (AMD EPYC).", "r²SCAN+rVV10 relaxation of a slab in our DFT code, 5 runs (66 to 162 atoms): 83 to 658 s each on 16 vCPUs (AMD EPYC).", "r²SCAN+rVV10 single point of a slab in our DFT code, 5 runs (66 to 162 atoms): 27 to 139 s each on 16 vCPUs (AMD EPYC)."]}